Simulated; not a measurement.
{"formula": "Sr2NbN3", "space_group": "Cmc2_1", "property": "Bader charges", "method": {"name": "r²SCAN, with Bader's analysis of the density", "program": "our DFT code", "known_error": "In our tests on over 100 crystals, our DFT code's and VASP's mean charges of an element differed by 0.01 e in the median, and by about 0.3 e at most, in perchlorates, where our DFT code's match a calculation with all the electrons."}, "notes": ["Sites are numbered by element in the order of the structure's list, and are given only where an element's atoms differ by 0.05 e or more.", "A Bader charge is not an oxidation state: in a salt it's usually smaller, and in an alloy it also counts how the atoms share the space.", "Our own script averages the atoms' charges, and gives any maximum of the density on a bond between two like atoms of a non-metal or metalloid to those atoms.", "The remaining notes are on the crystal's structure and ground state.", "The gap in r²SCAN is typically 20 to 30% too narrow, by our tests."], "caution": "The crystal's structure or ground state is in some doubt; see the notes after the results.", "structure": {"cell": {"a": 11.788, "b": 6.886, "c": 5.557}, "sites": [["Sr", "8b", 0.1611, 0.1704, 0], ["Nb", "4a", 0, 0.3446, 0.5278], ["N", "4a", 0, 0.3911, 0.8766], ["N", "8b", 0.1365, 0.1977, 0.4704]], "relaxed_in": "r²SCAN", "starting_structure": "a guess, made by putting other elements into a known structure and scaling its cell"}, "values": {"mean_charges_e": {"Sr": 1.48, "Nb": 2.27, "N": -1.75}, "charges_of_unlike_sites_e": {"N1": -1.7, "N2": -1.77}, "mean_basin_volumes_Å3": {"Sr": 19.2, "Nb": 12.6, "N": 20.6}}, "ground_state": {"method": "r²SCAN", "program": "our DFT code", "energy_above_hull_meV_per_atom": 0, "magnetic_order": "none"}, "notes_on_the_results": {"notes": ["The remaining notes are on the crystal's structure and ground state.", "The crystal's relaxation moved far from the starting structure."]}, "run_times": {"this_property": ["Our DFT code, r²SCAN single point with Bader charges (12 atoms, 160 k-points): 18 s on 4 vCPUs (AMD EPYC)."]}}